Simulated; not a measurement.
{"property": "segregation of a dopant, solute or vacancy to a planar fault", "host": "AlAs", "host_structure": "zinc-blende", "fault": "intrinsic stacking fault on (1 1 1)", "guest": "a vacancy of As, at a charge of +1", "series": ["Guests on sites of As at the intrinsic stacking fault on (1 1 1) in zinc-blende AlAs"], "definition": "A segregation energy is that of the cell with the guest at a site, less that with it at the reference, 12.7 Å from the fault's middle. A negative one means that the fault binds the guest. The cell has a uniform background of opposite charge, and no free carriers. The record is for this charge alone, which needn't be the stable one. The fault is polar: in r²SCAN an electron's potential energy steps by +0.049 eV across it, as the height rises towards the cation face. So a positive guest lies 0.049 eV higher anywhere below the fault, until free carriers screen the step. Its energies are shifted to count from the crystal on the other side, with the repeated cell's own field taken out. Every method takes r²SCAN's step, so they agree more than they otherwise would.", "method": "r²SCAN, with plane waves and PAW, in a fixed periodic cell of 192 sites, in which the faults lie 26 Å apart and the guest 13.9 Å from its images. The learned potential PET-MAD, which knows no charge, relaxed 15 starts, with the guest or its neighbours pushed off each site. r²SCAN relaxed every atom, from each ideal site, shaken and without symmetry. The plane waves faded out smoothly about a cutoff of 390 eV, with Gaussian smearing of 0.01 eV, and energies are taken to zero width. The k-mesh was 2×2×1, shifted off Γ. The DFT code's search for lower electronic states ran on each final structure, and included magnetic ones. HSE06 and PBEsol repeated the main sites as single points on r²SCAN's structures, at 300 and 300 eV. The structures were scaled by 0.999 for PBEsol, which brings the pure host to that functional's own volume. There is no spin–orbit coupling, and no vibration or temperature. Neighbours are listed out to 3.00 Å, or to 1.22 times the nearest one's distance if that is more.", "known_errors": "No segregation energy has been checked against a measurement. Wider or longer cells moved ten guests' energies by 0.003 eV (3%) on average, and at most by 0.019. A search with about three times the starts, and harder shakes, changed one of 32 cases drawn at random by over 0.01 eV: an interstitial H, by 0.08. None of those guests had a lone pair.", "segregation_energy_on_the_site_nearest_the_fault's_middle_eV": {"r2SCAN": -0.004, "HSE06": -0.01, "PBEsol": -0.007}, "agreement": "Every method is within 0.01 of zero.", "sites": [{"height_ang": -0.41, "segregation_energy_eV": {"r2SCAN": -0.004, "HSE06": -0.01, "PBEsol": -0.007}, "r2SCAN": {"without_the_guest": {"stacking": "hexagonal", "neighbours_ang": "3 Al at 2.461, 1 Al at 2.467", "bader_charge_e": -2.11}, "neighbours_ang": "3 Al at 2.391, 1 Al at 2.425", "gap_on_a_mesh_that_misses_the_band_edges_eV": 1.68}}, {"height_ang": 2.88, "segregation_energy_eV": {"r2SCAN": 0.012, "HSE06": 0.001, "PBEsol": 0.006}, "r2SCAN": {"without_the_guest": {"stacking": "hexagonal", "neighbours_ang": "3 Al at 2.459, 1 Al at 2.467", "bader_charge_e": -2.11}, "neighbours_ang": "1 Al at 2.315, 3 Al at 2.415", "gap_on_a_mesh_that_misses_the_band_edges_eV": 1.67}}, {"height_ang": -3.7, "segregation_energy_eV": {"r2SCAN": 0.025}, "r2SCAN": {"without_the_guest": {"stacking": "cubic", "neighbours_ang": "4 Al at 2.461", "bader_charge_e": -2.11}, "neighbours_ang": "3 Al at 2.387, 1 Al at 2.447", "gap_on_a_mesh_that_misses_the_band_edges_eV": 1.65}}, {"height_ang": -10.26, "segregation_energy_eV": {"r2SCAN": 0.049}, "r2SCAN": {"without_the_guest": {"stacking": "cubic", "neighbours_ang": "4 Al at 2.459", "bader_charge_e": -2.11}, "neighbours_ang": "3 Al at 2.396, 1 Al at 2.399", "gap_on_a_mesh_that_misses_the_band_edges_eV": 1.59}}, {"height_ang": 12.71, "role": "the reference", "stands_at_eV": 0.0, "r2SCAN": {"without_the_guest": {"stacking": "cubic", "neighbours_ang": "4 Al at 2.459", "bader_charge_e": -2.11}, "neighbours_ang": "1 Al at 2.387, 1 Al at 2.392, 2 Al at 2.403", "gap_on_a_mesh_that_misses_the_band_edges_eV": 1.59}}], "clean_fault_r2SCAN": {"energy_mJ_per_m2": 27.0, "expansion_along_the_normal_ang": 0.024, "volume_for_each_site_ang3": 22.91}, "perfect_crystal_r2SCAN": {"space_group": "F-43m (216)", "unstrained_cell_to_which_the_indices_refer": {"a_ang": 5.679, "b_ang": 5.679, "c_ang": 5.679, "alpha": 90.0, "beta": 90.0, "gamma": 90.0}, "bulk_modulus_at_fixed_shape_and_sites_GPa": 76, "unstrained_gap_eV": 1.81}, "structures_r2SCAN": {"about": "The atoms are those nearest the guest, in Å from it, with z along the fault's normal.", "cell_ang": [[12.047, -6.955, 0.0], [0.0, 13.91, 0.0], [0.0, 0.0, 26.253]], "at_a_height_of_-0.41_ang": ["Al 0.000 -2.250 0.805", "Al 1.950 1.126 0.806", "Al -1.951 1.126 0.806", "Al 0.000 0.000 -2.425", "As 2.000 -3.433 -0.006", "As 1.974 3.449 -0.006", "As 3.974 -0.015 -0.006", "As -2.000 -3.433 -0.006", "As -3.974 -0.016 -0.006", "As -1.973 3.449 -0.006", "As 2.001 1.155 -3.241", "As 0.000 -2.310 -3.241", "As -2.001 1.155 -3.241", "As 0.000 -2.289 3.264", "As 1.982 1.145 3.264", "As -1.982 1.145 3.264", "Al 0.000 0.000 4.148"], "at_the_reference": ["Al 1.949 -1.125 0.795", "Al 0.002 -0.001 -2.392", "Al -1.960 -1.134 0.800", "Al 0.002 2.266 0.802", "As 1.975 -1.140 3.247", "As -1.994 1.151 -3.233", "As 1.995 1.152 -3.234", "As -1.976 -1.141 3.250", "As 0.000 -2.304 -3.234", "As 0.000 2.282 3.251", "As 3.975 0.011 -0.007", "As 1.978 -3.448 -0.008", "As -3.976 0.011 -0.008", "As -1.998 3.438 -0.008", "As -1.979 -3.451 -0.008", "As 2.000 3.439 -0.008"]}, "run_times": ["r²SCAN relaxation of the perfect crystal, in the DFT code (2 atoms): 7 s on 8 vCPUs (AMD EPYC).", "r²SCAN relaxation of a fault, with single points of it and of the perfect crystal, in the DFT code, 2 runs (16 to 28 atoms): 43 to 103 s each on 16 vCPUs (AMD EPYC).", "a search of a guest's sites and forms on the learned potential PET-MAD (192 atoms): 63 s on 16 vCPUs (AMD EPYC).", "r²SCAN runs of the wide cell without a guest, in the DFT code, 2 runs (192 atoms): 44 to 117 s each on 16 vCPUs (AMD EPYC, AMD EPYC 9755).", "r²SCAN relaxation and single point of a guest at one site, in the DFT code, 5 runs (191 atoms): 571 to 1,043 s each on 16 vCPUs (AMD EPYC, Intel Xeon).", "HSE06 single points on r²SCAN's structures, in the DFT code (191 atoms): 2,624 s on 32 vCPUs (AMD EPYC 9755).", "PBEsol search for the perfect crystal's volume, in the DFT code (2 atoms): 4 s on 8 vCPUs (AMD EPYC).", "PBEsol single points on r²SCAN's structures, in the DFT code, 3 runs (191 atoms): 153 to 177 s each on 16 vCPUs (Intel Xeon 6975P-C)."]}